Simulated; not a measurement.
{"formula": "Hf3MoB4", "space_group": "Pm", "property": "plasma frequency and Fermi velocity", "method": {"name": "r²SCAN", "program": "The DFT code and BoltzTraP2 26.3.1", "known_error": "In our tests on 28 metals, its plasma frequencies missed the measured ones by 13% in the median and were mostly too high, most of all in the magnets Fe and FeSn, at 1.7 and 2.6 times the measured."}, "notes": ["BoltzTraP2 interpolated the bands from 568 irreducible k-points. The sums over the Fermi surface are at 300 K, without spin–orbit coupling. The plasma frequency is Drude's, unscreened. All electrons are taken to have one mean free path λ, which isn't calculated. Correlations that make electrons heavier are left out."], "values": {"plasma_frequency_eV": 3.64, "rms_fermi_velocity_1e5_m_per_s": 4.22, "resistivity_times_mean_free_path_1e-16_ohm_m2": 17.4, "lowest_plasma_frequency_eV": 2.59, "highest_plasma_frequency_eV": 5.04, "resistivity_times_mean_free_path_along_best_axis_1e-16_ohm_m2": 9.43, "resistivity_times_mean_free_path_along_worst_axis_1e-16_ohm_m2": 34.0}, "structure": {"cell": {"a": 4.826, "b": 3.17, "c": 6.346, "beta": 91.13}, "sites": [["Hf", "1a", 0, 0, 0], ["Hf", "1a", 0.254, 0, 0.484], ["Hf", "1b", 0.5048, 0.5, 0.8415], ["Mo", "1b", 0.7471, 0.5, 0.3505], ["B", "1a", 0.4832, 0, 0.1415], ["B", "1a", 0.775, 0, 0.6295], ["B", "1b", 0.2967, 0.5, 0.1944], ["B", "1b", 0.9695, 0.5, 0.6885]], "relaxed_in": "r²SCAN", "starting_structure": "a guess, made by putting other elements into another crystal's structure, and relaxing or resizing it with learned potentials"}, "ground_state": {"method": "r²SCAN", "program": "dft", "energy_above_hull_meV_per_atom": 62, "magnetic_order": "none"}, "notes_on_the_results": {"notes": ["The plasma frequency is 5.04 eV along b, 2.77 at 8° from the normal to the bc plane and 2.59 at 8° from c, with a root mean square of 3.64. On their own k-mesh, these sums have 0.35 states per eV and atom at the Fermi level.", "The resistivity times λ is 9.43 × 10⁻¹⁶ Ω m² along b, 26.9 at 10° from the normal to the bc plane and 34.0 at 10° from c, with a harmonic mean of 17.4."]}, "run_times": {"this_property": ["r²SCAN single point with band energies, 3 runs (8 atoms, 420 k-points): from 13 s (bands at 568 k-points) to 26 s (bands at 320 k-points) on 16 vCPUs (Intel Xeon), summing to 53 s.", "BoltzTraP2, band interpolation and Boltzmann transport, 2 runs (8 atoms): 4 s (4 bands, 216 irreducible k-points) and 5 s (5 bands, 568 irreducible k-points) on 4 vCPUs (AMD EPYC).", "Together these used 15 vCPU-minutes."]}}